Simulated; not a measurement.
{"series": "Pairs of Sr on a site of Hf with a defect on a site of O in monoclinic HfO2, at the charge 0", "what_changes": "the partner", "about": "These values are gathered from the members' own records, and the series may have further members that aren't given here. A pair of members is compared in the methods that have both. The methods disagree on it if two put it in opposite orders, each by more than any stated margin, and it's otherwise too close to tell if one is within that margin. Signs are counted likewise. A percentage is null where the mean size is within the margin. Agreement between methods doesn't show that they're right.", "quantities": [{"quantity": "the relaxation volume, in Å³", "methods_and_checks": ["Plane-wave PAW DFT, from supercells' stresses, with each method on its own lattice. Against measurements, and as a share of their mean size, HSE06 missed the volumes of 12 dopants in Si, Ge, GaAs and diamond by 20% on average, the pressure shifts of 16 levels in Si, Ge, GaAs and InP by 19%, and the traceless dipoles of 6 defects in Si and diamond by 26%, with every clear sign right. Most of those levels' shifts are largely the band's own. No other host was checked, and so no oxide or nitride."], "members": [{"member": "S on a site of O", "HSE06": 14.6, "DD-r²SCAN": 14.5, "r²SCAN": 15.0}, {"member": "a vacancy of O", "HSE06": 8.5, "DD-r²SCAN": 8.2, "r²SCAN": 8.2}], "agreement": {"margin": 0.7, "all methods": {"on_each_member's_sign": {"agree": 2, "disagree": 0}, "on_each_pair's_order": {"agree": 1, "disagree": 0}}, "DD-r²SCAN against HSE06": {"on_each_member's_sign": {"agree": 2, "disagree": 0}, "on_each_pair's_order": {"agree": 1, "disagree": 0}, "mean_difference": -0.2, "mean_absolute_difference_as_percent_of_the_mean_size": 1.7, "mean_absolute_difference_in_changes_between_members_as_percent_of_their_mean_size": 3.3}, "r²SCAN against HSE06": {"on_each_member's_sign": {"agree": 2, "disagree": 0}, "on_each_pair's_order": {"agree": 1, "disagree": 0}, "mean_difference": 0.05, "mean_absolute_difference_as_percent_of_the_mean_size": 3.0, "mean_absolute_difference_in_changes_between_members_as_percent_of_their_mean_size": 11.5}}}]}